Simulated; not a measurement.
{"series": "The ideal strength of fcc Cu in tension along [1 1 1], by pressure", "what_changes": "the hydrostatic pressure", "about": "These values are gathered from the members' own records, and the series may have further members that aren't given here. A pair of members is compared in the methods that have both. The methods disagree on it if two put it in opposite orders, each by more than any stated margin, and it's otherwise too close to tell if one is within that margin. Signs are counted likewise. A percentage is null where the mean size is within the margin. Agreement between methods doesn't show that they're right.", "quantities": [{"quantity": "the peak stress, in GPa", "methods_and_checks": [{"for": ["-2 GPa", "4 GPa", "8 GPa"], "about": "The ideal strength is the first peak of the true stress against the engineering strain, along a path that keeps the cell's periodicity and the symmetry that the load leaves. It is an upper bound for a crystal with no defects, and real ones usually fail far below it. Each functional followed its own path in VASP 6.6.1 (a patched build). Values of this sort haven't been checked against measurements."}, {"for": ["0 GPa"], "about": "The ideal strength is the first peak of the true stress against the engineering strain, along a path that keeps the cell's periodicity and the symmetry that the load leaves. It is an upper bound for a crystal with no defects, and real ones usually fail far below it. Each functional followed its own path in VASP 6.6.1 (a patched build). On the cases calculated so far, the main method missed its check against published measurements, most of them taken from abstracts or at second hand: the limit in tension should be at least the strength of the best whiskers, nanowires and sheets, and was 2.4 times that at the median of 31 axes. But it was over 10% below in 5, mostly fcc metals along [1 1 0], whose measurements are themselves doubtful. Over all, the order was right in 84% of the pairs whose measurements differ by over 30%."}], "members": [{"member": "-2 GPa", "note": "In r²SCAN the path becomes unstable at about 11.7% strain and 18.0 GPa, which is 81% of its highest stress, by a long elastic wave that runs along about (1, 0, 0) in x, y and z and moves the atoms along (0, -0.1, -1). Beyond that the crystal would leave this path. It may fail there, or turn into a less symmetric form that carries more, which wasn't followed.", "r2SCAN": 22.2, "PBEsol": 23.7, "RPBE": 16.8}, {"member": "0 GPa", "note": "In r²SCAN the path becomes unstable at about 11.5% strain and 19.1 GPa, which is 80% of its highest stress, by a long elastic wave that runs along about (1, 0, 0) in x, y and z and moves the atoms along (0, -0.1, -1). Beyond that the crystal would leave this path. It may fail there, or turn into a less symmetric form that carries more, which wasn't followed.", "r2SCAN": 24.1, "PBEsol": 25.5, "RPBE": 18.7}, {"member": "4 GPa", "note": "In r²SCAN the path becomes unstable at about 11.4% strain and 21.3 GPa, which is 77% of its highest stress, by a long elastic wave that runs along about (1, 0, 0) in x, y and z and moves the atoms along (0, -0.1, -1). Beyond that the crystal would leave this path. It may fail there, or turn into a less symmetric form that carries more, which wasn't followed.", "r2SCAN": 27.7, "PBEsol": 29.4, "RPBE": 22.5}, {"member": "8 GPa", "note": "In r²SCAN the path becomes unstable at about 11.2% strain and 23.4 GPa, which is 74% of its highest stress, by a long elastic wave that runs along about (1, 0, 0) in x, y and z and moves the atoms along (0, -0.1, -1). Beyond that the crystal would leave this path. It may fail there, or turn into a less symmetric form that carries more, which wasn't followed.", "r2SCAN": 31.6, "PBEsol": 33.2, "RPBE": 26.3}], "agreement": {"margin": 0.2, "all methods": {"on_each_member's_sign": {"agree": 4, "disagree": 0}, "on_each_pair's_order": {"agree": 6, "disagree": 0}}, "PBEsol against r2SCAN": {"on_each_member's_sign": {"agree": 4, "disagree": 0}, "on_each_pair's_order": {"agree": 6, "disagree": 0}, "mean_difference": 1.55, "mean_absolute_difference_as_percent_of_the_mean_size": 5.9, "mean_absolute_difference_in_changes_between_members_as_percent_of_their_mean_size": 3.1}, "RPBE against r2SCAN": {"on_each_member's_sign": {"agree": 4, "disagree": 0}, "on_each_pair's_order": {"agree": 6, "disagree": 0}, "mean_difference": -5.33, "mean_absolute_difference_as_percent_of_the_mean_size": 20.2, "mean_absolute_difference_in_changes_between_members_as_percent_of_their_mean_size": 2.2}}}, {"quantity": "the strain at the peak, in per cent", "methods_and_checks": [{"for": ["-2 GPa", "4 GPa", "8 GPa"], "about": "The ideal strength is the first peak of the true stress against the engineering strain, along a path that keeps the cell's periodicity and the symmetry that the load leaves. It is an upper bound for a crystal with no defects, and real ones usually fail far below it. Each functional followed its own path in VASP 6.6.1 (a patched build). Values of this sort haven't been checked against measurements."}, {"for": ["0 GPa"], "about": "The ideal strength is the first peak of the true stress against the engineering strain, along a path that keeps the cell's periodicity and the symmetry that the load leaves. It is an upper bound for a crystal with no defects, and real ones usually fail far below it. Each functional followed its own path in VASP 6.6.1 (a patched build). On the cases calculated so far, the main method missed its check against published measurements, most of them taken from abstracts or at second hand: the limit in tension should be at least the strength of the best whiskers, nanowires and sheets, and was 2.4 times that at the median of 31 axes. But it was over 10% below in 5, mostly fcc metals along [1 1 0], whose measurements are themselves doubtful. Over all, the order was right in 84% of the pairs whose measurements differ by over 30%."}], "members": [{"member": "-2 GPa", "note": "In r²SCAN the path becomes unstable at about 11.7% strain and 18.0 GPa, which is 81% of its highest stress, by a long elastic wave that runs along about (1, 0, 0) in x, y and z and moves the atoms along (0, -0.1, -1). Beyond that the crystal would leave this path. It may fail there, or turn into a less symmetric form that carries more, which wasn't followed.", "r2SCAN": 22.5, "PBEsol": 22.5, "RPBE": 22.5}, {"member": "0 GPa", "note": "In r²SCAN the path becomes unstable at about 11.5% strain and 19.1 GPa, which is 80% of its highest stress, by a long elastic wave that runs along about (1, 0, 0) in x, y and z and moves the atoms along (0, -0.1, -1). Beyond that the crystal would leave this path. It may fail there, or turn into a less symmetric form that carries more, which wasn't followed.", "r2SCAN": 22.5, "PBEsol": 22.5, "RPBE": 22.5}, {"member": "4 GPa", "note": "In r²SCAN the path becomes unstable at about 11.4% strain and 21.3 GPa, which is 77% of its highest stress, by a long elastic wave that runs along about (1, 0, 0) in x, y and z and moves the atoms along (0, -0.1, -1). Beyond that the crystal would leave this path. It may fail there, or turn into a less symmetric form that carries more, which wasn't followed.", "r2SCAN": 22.5, "PBEsol": 25.0, "RPBE": 25.0}, {"member": "8 GPa", "note": "In r²SCAN the path becomes unstable at about 11.2% strain and 23.4 GPa, which is 74% of its highest stress, by a long elastic wave that runs along about (1, 0, 0) in x, y and z and moves the atoms along (0, -0.1, -1). Beyond that the crystal would leave this path. It may fail there, or turn into a less symmetric form that carries more, which wasn't followed.", "r2SCAN": 25.0, "PBEsol": 25.0, "RPBE": 25.0}], "agreement": {"margin": 2.0, "all methods": {"on_each_member's_sign": {"agree": 4, "disagree": 0}, "on_each_pair's_order": {"agree": 2, "disagree": 0, "too_close_to_tell": 4}}, "PBEsol against r2SCAN": {"on_each_member's_sign": {"agree": 4, "disagree": 0}, "on_each_pair's_order": {"agree": 2, "disagree": 0, "too_close_to_tell": 4}, "mean_difference": 0.625, "mean_absolute_difference_as_percent_of_the_mean_size": 2.7, "mean_absolute_difference_in_changes_between_members_as_percent_of_their_mean_size": null}, "RPBE against r2SCAN": {"on_each_member's_sign": {"agree": 4, "disagree": 0}, "on_each_pair's_order": {"agree": 2, "disagree": 0, "too_close_to_tell": 4}, "mean_difference": 0.625, "mean_absolute_difference_as_percent_of_the_mean_size": 2.7, "mean_absolute_difference_in_changes_between_members_as_percent_of_their_mean_size": null}}}]}